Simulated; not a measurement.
{"material": "P4₁2₁2 Ti₅Si₄(001) on Fm-3m MgO(100)", "family": "metals on semiconductors and insulators", "design": {"substrate": "MgO", "film": "Ti5Si4", "fit": 1}, "method": "One abrupt interface between two stoichiometric slabs in vacuum, at 0 K, with the film strained to the substrate. Indices are on the axes of each space group's standard setting. Each crystal was relaxed beforehand in r²SCAN+rVV10 in VASP. The learned potential PET-MAD ranked its faces and endings, and with D3 chose the arrangement, and but for magnetic metals and some other magnets set the film's thinning and inner displacements and each slab's far face, which DFT holds as they are. r²SCAN+rVV10 in our DFT code (PAW, 480 eV, dipole correction) relaxed up to 6 Å on each side of the interface, and the same atoms of each slab alone, for up to three pairs of endings. The values are those of the pair with the highest work of separation less the cost of its two cuts, which is the potential's less what the bare slabs gain in DFT. Band edges are those of the unstrained bulk crystals in HSE06, plus any spin–orbit shift from r²SCAN in VASP, lined up by the atoms' potentials in each slab's middle, and followed to the interface along any field there.", "check_against_measurements": {"summary": "The barriers were compared with published measurements on 249 pairs, whatever face was measured and with a pair's two barriers related by its measured gap, and were 0.45 eV off for electrons and 0.53 for holes (root mean square), with the largest misses on wide gaps. Their differences between two substrates under one metal beat predicting none, though for electrons only narrowly without the gaps of over 5 eV, but those between two metals on one substrate didn't: they were 0.44 eV off against 0.38, though 70% of those measured at 0.2 eV or more had the right sign. The works were compared with those of 62 pairs, mostly from liquid drops on ceramics or glass and then raised by 28% (the median by which the solid metals' calculated surface energies exceed their liquids' measured surface tensions), and were 0.76 J/m² too high on average, most of all on nitrides, SiC and diamond, and their differences were worse than predicting none (1.04 against 0.54 J/m²). The dipole is unchecked. Where two metals' barriers were calculated to differ by 0.65 eV or more, the measured difference was typically a third of that, so a ranking of metals is the calculation's, and may not hold in real contacts. The 25 electron barriers that were calculated at 0.6 eV or less, with 1.5 eV or more for holes, were 0.5 eV too low on average. About a fifth of the library was added after this comparison: most of its magnets, ordered alloys and semimetals, every crystal of over 24 atoms, and those with Pr, Nd or a noble gas. Eleven electron barriers with those metals, seven of them Cr's, were then 0.77 eV off, or 0.43 without Cr on BN, which was 2.2 eV too low. Three more were stopped unfinished.", "properties": {"electron barrier": {"bar": "missed, with an error in a change of substrate of 0.63 eV, against a bar of 0.40 and 1.31 for predicting no change", "least_change_taken_as_resolved": "0.65 eV"}, "hole barrier": {"bar": "missed, with an error in a change of substrate of 0.80 eV, against a bar of 0.40 and 1.71 for predicting no change", "least_change_taken_as_resolved": "0.8 eV"}}, "failed": {"a barrier's change between two metals on one substrate": "an error of 0.44 eV, against a bar of 0.40 and 0.38 for predicting no change", "work of separation": "an error in a change of 1.04 J/m², against a bar of 0.45 and 0.54 for predicting no change"}}, "known_limit": "Against measurements of liquid metals on crystals with a gap, this method's works of separation did worse than predicting no change. They are those of ideal, clean faces, and can be many times the measured ones, above all on diamond, SiC and nitrides. Our DFT code often warns that a k-mesh, which is shifted off Γ, lacks the crystal's symmetry. For 107 bulk crystals with that warning, the HSE06 gaps were within 0.1 eV of VASP's. Its effect on the slabs is untested.", "warnings": ["Only those faces of Ti₅Si₄ that have small cells were tried, so it may have one of lower energy.", "Nothing tests how far the two crystals would react in time, or whether this interface could be grown. Other faces, endings or oxygen contents can give very different values."], "substrate": {"formula": "MgO", "space_group": "Fm-3m", "lattice_lengths_A": [4.185, 4.185, 4.185], "face": "(100)", "cells_in_the_ending": 1, "outer_planes_before_relaxing": "MgO, MgO at 2.1 Å", "on_the_relaxed_bare_face": "each element's outermost atom lies at a depth of 0.0 Å for O and 0.0 Å for Mg", "hse06_gap_eV": 6.69, "r2scan_rvv10_gap_without_spin_orbit_coupling_eV": 5.78, "spin_orbit_coupling_included": false, "bare_ionisation_energy_eV": 6.3, "bare_electron_affinity_eV": -0.39}, "film": {"formula": "Ti5Si4", "space_group": "P4_12_12", "lattice_lengths_A": [6.679, 6.679, 12.144], "face": "(001)", "cells_in_the_ending": 1, "outer_planes_before_relaxing": "Ti, Ti at 0.4 Å, Si₂ at 0.9 Å, Ti₂ at 1.5 Å", "on_the_relaxed_bare_face": "each element's outermost atom lies at a depth of 0.0 Å for Ti and 0.4 Å for Si", "note": "The lattice lengths are the unstrained crystal's, and the bare levels the strained film's.", "bare_work_function_eV": 3.57}, "fit": "1 cell of Ti₅Si₄(001) on 5 of MgO(100), with [010] along [01-3], in 43.8 Å² and 126 atoms; the film is strained by −0.9% and −0.9% in the plane and +0.5% along its normal", "values": {"electron_barrier_eV": 2.61, "hole_barrier_eV": 4.08, "work_of_separation_J_per_m2": 1.32, "shortest_distance_across_A": 1.97, "interface_dipole_eV": 1.35}, "standard_errors": {}, "definitions": {"electron_barrier_eV": "The substrate's conduction edge less the Fermi level.", "hole_barrier_eV": "The Fermi level less the substrate's valence edge.", "work_of_separation_J_per_m2": "The energy to part the interface into two relaxed slabs, with the film still strained.", "shortest_distance_across_A": "The shortest distance between an atom of the substrate and one of the film.", "interface_dipole_eV": "How far joining raises the film's levels against the substrate's, from where a common vacuum level puts them."}, "search": ["the learned potential PET-MAD, with D3's dispersion, relaxed 48 placings of 3 pairs of endings, and has a work of separation of 1.44 J/m² for this one", "MgO ends, before relaxing and in one cell of its face, in MgO, MgO at 2.1 Å", "Ti₅Si₄ ends, before relaxing and in one cell of its face, in Ti, Ti at 0.4 Å, Si₂ at 0.9 Å, Ti₂ at 1.5 Å", "Ti₅Si₄ is chiral, and the search may have laid it in either hand"], "other_endings": ["in the same DFT with Ti₅Si₄ ending in Ti, Si₂ at 0.5 Å, Ti₂ at 1.1 Å, Si₂ at 1.8 Å, which ranks 0.32 J/m² behind: electron barrier 3.03 eV, hole barrier 3.66 eV, dipole +1.77 eV and work of separation 0.99 J/m², with a bare work function of 4.41 eV for Ti₅Si₄ and Ti–O nearest across (its joined cell's furthest atom, of O, moved 0.45 Å)", "in the same DFT with Ti₅Si₄ ending in Si, Ti at 0.4 Å, Ti at 0.8 Å, Ti at 1.2 Å (the cut goes through a plane of Si₂, and leaves it partly filled, with Si), which ranks 0.41 J/m² behind: electron barrier 1.80 eV, hole barrier 4.89 eV, dipole +2.61 eV and work of separation 1.05 J/m², with a bare work function of 4.02 eV for Ti₅Si₄ and Si–O nearest across (its joined cell's furthest atom, of Si, moved 0.38 Å; less sure, for a field in a slab)"], "bonding": "shortest distance across 1.97 Å (Ti–O, the film's atom first); contacts within 1.17 times their covalent radii and 0.7 Å of both atoms' shortest: Ti–O 4.6 per nm² at 1.97–2.11 Å", "structure": {"cell_A": [[2.959, 5.918, 0.0], [-5.918, 2.959, 0.0], [0.0, 0.0, 44.8]], "symbols": "Mg O Mg O Mg O Mg O Mg O Mg O Mg O Mg O Mg O Mg O Mg O Mg O Mg O Mg O Mg O Mg O Mg O Mg O Mg O Mg O Mg O Mg O Mg O Mg O Mg O Mg O Mg O Mg O Mg O Mg O Mg O Mg O Mg O Mg O Mg O Mg O Mg O Mg O Mg O Mg O Mg O Mg O Mg O Mg O Mg O Ti Si Si Ti Ti Si Si Ti Ti Ti Si Si Ti Ti Si Si Ti Ti Ti Si Si Ti Ti Si Si Ti Ti Ti Si Si Ti Ti Si Si Ti Ti", "substrate_atoms": 90, "positions_from_the_learned_potential_A": [[-2.96, 2.96, 7.29], [-1.48, 4.44, 7.28], [-1.48, 4.44, 9.38], [-2.96, 2.96, 9.4], [-0.0, 5.92, 11.48], [-1.48, 4.44, 11.49], [-1.48, 4.44, 13.58], [-2.96, 5.92, 13.58], [-2.96, 2.96, 15.67], [-1.48, 4.44, 15.67], [-1.48, 4.44, 17.76], [-0.0, 2.96, 17.76], [-2.96, 2.96, 19.85], [-1.48, 4.44, 19.84], [-1.47, 4.43, 21.91], [-2.97, 2.97, 21.91], [-2.92, 2.92, 24.02], [-1.49, 4.41, 23.88], [-2.96, 5.92, 7.29], [-1.48, 7.4, 7.28], [-1.48, 7.4, 9.38], [-2.96, 5.92, 9.4], [-2.96, 2.96, 11.48], [-1.48, 7.4, 11.49], [-1.48, 7.4, 13.58], [-2.96, 8.88, 13.58], [-2.96, 5.92, 15.67], [-1.48, 7.4, 15.67], [-1.48, 7.4, 17.76], [-0.0, 5.92, 17.76], [-2.96, 5.92, 19.86], [-1.49, 7.39, 19.84], [-1.49, 7.41, 21.94], [-2.98, 5.93, 21.96], [-2.84, 5.91, 24.13], [-1.47, 7.44, 23.97], [2.96, 5.92, 7.29], [-4.44, 4.44, 7.28], [-4.44, 4.44, 9.38], [2.96, 5.92, 9.4], [-2.96, 5.92, 11.48], [-4.44, 4.44, 11.49], [-4.44, 4.44, 13.58], [0.0, 2.96, 13.58], [0.0, 0.0, 15.67], [-4.44, 4.44, 15.67], [-4.44, 4.44, 17.76], [-2.96, 2.96, 17.76], [0.0, 0.0, 19.86], [-4.44, 4.44, 19.84], [-4.42, 4.45, 21.95], [-5.91, 2.97, 21.97], [-5.87, 3.0, 24.18], [-4.33, 4.43, 24.27], [-0.0, 2.96, 7.29], [1.48, 4.44, 7.28], [1.48, 4.44, 9.38], [-0.0, 2.96, 9.4], [2.96, 5.92, 11.48], [1.48, 4.44, 11.49], [1.48, 4.44, 13.58], [0.0, 5.92, 13.58], [0.0, 2.96, 15.67], [1.48, 4.44, 15.67], [1.48, 4.44, 17.76], [-2.96, 5.92, 17.76], [0.01, 2.96, 19.86], [1.48, 4.44, 19.85], [1.48, 4.44, 21.97], [0.04, 2.94, 21.97], [-0.12, 2.91, 24.14], [1.43, 4.44, 24.17], [-0.0, 5.92, 7.29], [-1.48, 1.48, 7.28], [-1.48, 1.48, 9.38], [-0.0, 5.92, 9.4], [-0.0, 2.96, 11.48], [-1.48, 1.48, 11.49], [-1.48, 1.48, 13.58], [-2.96, 2.96, 13.58], [0.0, 5.92, 15.67], [-1.48, 1.48, 15.67], [-1.48, 1.48, 17.76], [2.96, 5.92, 17.76], [0.0, 5.92, 19.85], [-1.47, 1.48, 19.85], [-1.47, 1.47, 21.94], [0.01, 5.91, 21.93], [-0.07, 5.98, 24.05], [-1.5, 1.45, 23.97], [0.21, 7.27, 37.43], [-0.3, 2.2, 37.52], [-2.21, 6.47, 37.15], [-5.73, 2.88, 36.66], [-1.24, 4.3, 36.6], [-3.35, 3.23, 35.94], [0.85, 5.44, 35.87], [-4.24, 5.81, 35.6], [-1.22, 1.88, 35.09], [-1.1, 6.85, 34.64], [-5.01, 3.59, 34.32], [-0.26, 4.19, 34.19], [-2.59, 3.83, 33.58], [1.86, 5.35, 33.53], [-2.97, 6.21, 32.99], [-2.33, 1.5, 32.81], [0.32, 2.37, 32.44], [-4.63, 2.43, 32.05], [-0.71, 5.46, 31.66], [-3.34, 4.56, 31.28], [1.92, 6.34, 31.11], [-3.61, 6.96, 30.61], [-2.19, 2.53, 30.47], [-0.08, 3.63, 29.96], [-1.3, 7.22, 29.74], [-5.09, 3.95, 29.45], [-2.21, 4.91, 28.98], [0.66, 5.87, 28.63], [1.61, 3.29, 28.31], [-3.18, 2.65, 28.04], [-0.74, 2.88, 27.57], [-2.23, 7.23, 27.33], [-0.41, 0.53, 26.99], [-1.11, 5.13, 26.61], [-4.05, 4.57, 26.51], [1.26, 4.45, 26.11]], "relaxed_positions_A": [[-2.96, 2.96, 7.29], [-1.48, 4.44, 7.28], [-1.48, 4.44, 9.38], [-2.96, 2.96, 9.4], [-0.0, 5.92, 11.48], [-1.48, 4.44, 11.49], [-1.48, 4.44, 13.58], [-2.96, 5.92, 13.58], [-2.96, 2.96, 15.67], [-1.48, 4.44, 15.67], [-1.48, 4.44, 17.76], [0.0, 2.96, 17.76], [-2.96, 2.96, 19.86], [-1.48, 4.44, 19.86], [-1.47, 4.44, 21.93], [-2.97, 2.97, 21.93], [-2.91, 2.92, 24.05], [-1.49, 4.42, 23.9], [-2.96, 5.92, 7.29], [-1.48, 7.4, 7.28], [-1.48, 7.4, 9.38], [-2.96, 5.92, 9.4], [-2.96, 2.96, 11.48], [-1.48, 7.4, 11.49], [-1.48, 7.4, 13.58], [-2.96, 8.88, 13.58], [-2.96, 5.92, 15.67], [-1.48, 7.4, 15.67], [-1.48, 7.4, 17.76], [0.0, 5.92, 17.76], [-2.96, 5.92, 19.86], [-1.48, 7.4, 19.86], [-1.49, 7.41, 21.96], [-2.99, 5.93, 21.99], [-2.83, 5.92, 24.15], [-1.47, 7.45, 23.98], [2.96, 5.92, 7.29], [-4.44, 4.44, 7.28], [-4.44, 4.44, 9.38], [2.96, 5.92, 9.4], [-2.96, 5.92, 11.48], [-4.44, 4.44, 11.49], [-4.44, 4.44, 13.58], [0.0, 2.96, 13.58], [0.0, 0.0, 15.67], [-4.44, 4.44, 15.67], [-4.44, 4.44, 17.76], [-2.96, 2.96, 17.76], [-0.0, 0.0, 19.86], [-4.44, 4.44, 19.85], [-4.42, 4.44, 21.94], [-5.91, 2.97, 21.99], [-5.88, 2.99, 24.2], [-4.33, 4.43, 24.42], [-0.0, 2.96, 7.29], [1.48, 4.44, 7.28], [1.48, 4.44, 9.38], [-0.0, 2.96, 9.4], [2.96, 5.92, 11.48], [1.48, 4.44, 11.49], [1.48, 4.44, 13.58], [0.0, 5.92, 13.58], [0.0, 2.96, 15.67], [1.48, 4.44, 15.67], [1.48, 4.44, 17.76], [-2.96, 5.92, 17.76], [0.01, 2.96, 19.86], [1.48, 4.44, 19.86], [1.48, 4.44, 21.99], [0.04, 2.94, 21.99], [-0.12, 2.93, 24.16], [1.43, 4.45, 24.21], [-0.0, 5.92, 7.29], [-1.48, 1.48, 7.28], [-1.48, 1.48, 9.38], [-0.0, 5.92, 9.4], [-0.0, 2.96, 11.48], [-1.48, 1.48, 11.49], [-1.48, 1.48, 13.58], [-2.96, 2.96, 13.58], [0.0, 5.92, 15.67], [-1.48, 1.48, 15.67], [-1.48, 1.48, 17.76], [2.96, 5.92, 17.76], [0.0, 5.92, 19.86], [-1.47, 1.48, 19.86], [-1.47, 1.47, 21.96], [0.01, 5.91, 21.94], [-0.07, 5.99, 24.05], [-1.49, 1.45, 24.0], [0.17, 7.24, 37.53], [-0.34, 2.17, 37.63], [-2.25, 6.44, 37.25], [-5.77, 2.85, 36.77], [-1.29, 4.27, 36.7], [-3.39, 3.2, 36.04], [0.81, 5.41, 35.98], [-4.28, 5.78, 35.71], [-1.26, 1.85, 35.19], [-1.14, 6.82, 34.75], [-5.05, 3.56, 34.42], [-0.3, 4.16, 34.29], [-2.64, 3.8, 33.68], [1.82, 5.32, 33.63], [-3.01, 6.18, 33.09], [-2.37, 1.47, 32.91], [0.28, 2.35, 32.55], [-4.68, 2.4, 32.15], [-0.75, 5.43, 31.76], [-3.39, 4.54, 31.38], [1.87, 6.31, 31.21], [-3.65, 6.92, 30.69], [-2.23, 2.5, 30.56], [-0.11, 3.6, 30.06], [-1.34, 7.19, 29.84], [-5.14, 3.95, 29.55], [-2.26, 4.88, 29.09], [0.62, 5.84, 28.68], [1.54, 3.26, 28.38], [-3.26, 2.65, 28.16], [-0.82, 2.81, 27.67], [-2.27, 7.16, 27.43], [-0.41, 0.48, 27.09], [-1.2, 5.06, 26.68], [-4.09, 4.57, 26.51], [1.22, 4.45, 26.17]], "largest_force_eV_per_A": 0.064}, "run_times": ["structure search with the learned potential PET-MAD and D3 (126 atoms): 174 s on 16 vCPUs (Intel Xeon).", "r²SCAN+rVV10 potentials and edges of a bulk crystal in our DFT code (2 atoms): 6 s on 16 vCPUs (Intel Xeon).", "HSE06 band edges of a bulk crystal in our DFT code (2 atoms): 4 s on 16 vCPUs (AMD EPYC).", "r²SCAN+rVV10 relaxation of a slab in our DFT code, 6 runs (36 to 126 atoms): 50 to 628 s each on 16 vCPUs (AMD EPYC, Intel Xeon).", "r²SCAN+rVV10 single point of a slab in our DFT code, 6 runs (36 to 126 atoms): 27 to 347 s each on 16 vCPUs (AMD EPYC, Intel Xeon).", "r²SCAN+rVV10 relaxation of a slab in our DFT code (126 atoms): 2,421 s on 16 vCPUs (Intel Xeon).", "r²SCAN+rVV10 single point of a slab in our DFT code (126 atoms): 1,556 s on 16 vCPUs (AMD EPYC)."]}